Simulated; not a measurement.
{"formula": "MgP2", "space_group": "Cmce", "property": "phonon spectrum", "method": {"name": "harmonic phonons by finite displacements in r²SCAN", "program": "The DFT code for the forces and phonopy 4.13 for the interpolation, with our own scripts for the force constants and sums", "known_error": "In our tests of r²SCAN on insulators without moments, the highest optical frequency at Γ, without any longitudinal shift, was typically 1.3% from the measured one (91 crystals) and the entropy at 298 K 1.2% (62), with nine in ten within about 6 and 4%, but one soft polar mode was 30% too low."}, "notes": ["The force constants are from frozen waves at 6 distinct wavevectors, on a superlattice that is at least 11 Å across.", "The LO–TO splitting is from Born charges and ε∞ found by perturbation theory with r²SCAN.", "The optical frequencies at Γ are without the shift of the longitudinal modes.", "The sums over the modes are given whether or not the crystal survives to each temperature, and leave out anharmonicity and thermal expansion.", "An instability between the calculated wavevectors could be missed, as could a weak one to a uniform strain.", "The Debye temperature is that of a Debye spectrum with the same mean frequency, and can lie far from the usual one, which rests on the sound waves.", "The dispersion's lines are in the reciprocal axes of the conventional cell, and run from Γ up to the wave that doubles the primitive cell. A point with * is interpolated, which is least sure for the lowest branches, and can make a real mode imaginary. At ζ = 0 the longitudinal modes have their shift for that direction.", "Wavevectors q are in the reciprocal axes of the conventional cell."], "caution": "The crystal's structure or ground state is in some doubt; see the notes after the results.", "values": {"has_imaginary_modes": false, "highest_frequency_cm-1": 464, "optical_frequencies_at_gamma_cm-1": [100, 103, 108, 109, 117, 128, 132, 139, 143, 145, 155, 156, 163, 166, 173, 173, 187, 188, 204, 207, 211, 214, 215, 216, 233, 235, 236, 236, 237, 260, 266, 276, 282, 283, 287, 294, 307, 337, 347, 435, 436, 442, 446, 447, 448, 448, 450, 452, 453, 455, 463], "highest_longitudinal_frequency_at_gamma_cm-1": 464, "frequencies_at_zone_boundary_cm-1": {"q = (0, 0, 1/2)": [61, 61, 63, 63, 102, 102, 112, 112, 135, 135, 136, 136, 149, 149, 159, 159, 168, 168, 181, 181, 200, 200, 211, 211, 219, 219, 230, 230, 234, 234, 236, 236, 274, 274, 276, 276, 292, 292, 298, 298, 344, 344, 439, 439, 440, 440, 448, 448, 452, 452, 452, 452, 459, 459], "q = (1, 0, 0)": [91, 107, 112, 113, 116, 122, 127, 136, 137, 139, 140, 140, 143, 153, 160, 160, 167, 172, 173, 182, 193, 203, 214, 218, 221, 222, 228, 229, 230, 232, 237, 258, 275, 281, 285, 293, 297, 310, 320, 330, 330, 344, 427, 439, 441, 444, 445, 445, 447, 448, 449, 456, 457, 460], "q = (1, 0, 1/2)": [99, 99, 110, 110, 116, 116, 134, 134, 141, 141, 142, 142, 146, 146, 165, 165, 173, 173, 187, 187, 193, 193, 206, 206, 216, 216, 227, 227, 235, 235, 250, 250, 282, 282, 287, 287, 299, 299, 323, 323, 340, 340, 432, 432, 444, 444, 445, 445, 447, 447, 453, 453, 459, 459], "q = (1/2, 1/2, 0)": [101, 101, 104, 104, 110, 110, 124, 124, 132, 132, 145, 145, 148, 148, 170, 170, 171, 171, 186, 186, 194, 194, 202, 202, 209, 209, 234, 234, 242, 242, 256, 256, 264, 264, 271, 271, 300, 300, 308, 308, 334, 334, 433, 433, 441, 441, 447, 447, 449, 449, 455, 455, 456, 456], "q = (1/2, 1/2, 1/2)": [102, 102, 107, 107, 118, 118, 119, 119, 131, 131, 146, 146, 147, 147, 171, 171, 177, 177, 184, 184, 194, 194, 201, 201, 207, 207, 234, 234, 237, 237, 249, 249, 271, 271, 272, 272, 302, 302, 308, 308, 332, 332, 431, 431, 443, 443, 446, 446, 450, 450, 456, 456, 456, 456]}, "dispersion_cm-1": {"(ζ, 0, 0)": {"ζ = 0": [0, 0, 0, 100, 103, 108, 109, 117, 128, 132, 139, 143, 151, 155, 156, 163, 169, 173, 173, 187, 188, 204, 207, 211, 214, 215, 216, 233, 235, 236, 237, 257, 260, 266, 276, 282, 287, 294, 303, 307, 337, 347, 435, 436, 442, 446, 447, 447, 449, 450, 452, 453, 455, 463], "ζ = 1/2*": [65, 88, 104, 105, 109, 112, 127, 128, 135, 140, 141, 147, 154, 157, 159, 165, 170, 172, 178, 191, 193, 198, 211, 211, 212, 213, 219, 223, 239, 240, 240, 254, 264, 273, 277, 284, 286, 299, 323, 324, 326, 326, 435, 437, 438, 440, 442, 448, 449, 450, 454, 456, 456, 457], "ζ = 1": [91, 107, 112, 113, 116, 122, 127, 136, 137, 139, 140, 140, 143, 153, 160, 160, 167, 172, 173, 182, 193, 203, 214, 218, 221, 222, 228, 229, 230, 232, 237, 258, 275, 281, 285, 293, 297, 310, 320, 330, 330, 344, 427, 439, 441, 444, 445, 445, 447, 448, 449, 456, 457, 460]}, "(0, ζ, 0)": {"ζ = 0": [0, 0, 0, 100, 103, 108, 109, 117, 128, 132, 139, 143, 145, 155, 156, 163, 166, 173, 173, 187, 188, 204, 210, 211, 214, 216, 227, 235, 236, 236, 237, 249, 260, 276, 282, 283, 287, 294, 296, 307, 337, 347, 435, 436, 442, 447, 447, 448, 448, 450, 452, 453, 455, 464], "ζ = 1/2*": [68, 72, 110, 111, 116, 120, 120, 121, 125, 129, 133, 136, 144, 157, 157, 173, 173, 185, 187, 187, 191, 198, 201, 214, 217, 218, 226, 228, 230, 234, 239, 251, 256, 280, 280, 286, 288, 303, 306, 333, 335, 336, 434, 439, 439, 444, 445, 446, 447, 450, 450, 455, 456, 463], "ζ = 1": [91, 107, 112, 113, 116, 122, 127, 136, 137, 139, 140, 140, 143, 153, 160, 160, 167, 172, 173, 182, 193, 203, 214, 218, 221, 222, 228, 229, 230, 232, 237, 258, 275, 281, 285, 293, 297, 310, 320, 330, 330, 344, 427, 439, 441, 444, 445, 445, 447, 448, 449, 456, 457, 460]}, "(0, 0, ζ)": {"ζ = 0": [0, 0, 0, 100, 103, 108, 109, 117, 128, 132, 139, 143, 145, 155, 161, 163, 166, 173, 173, 187, 202, 204, 207, 214, 215, 216, 218, 233, 235, 236, 236, 237, 266, 276, 279, 282, 283, 294, 297, 307, 339, 347, 435, 436, 442, 446, 447, 447, 448, 450, 453, 455, 456, 463], "ζ = 1/4*": [31, 33, 54, 86, 88, 110, 115, 121, 129, 135, 141, 142, 145, 151, 153, 163, 169, 172, 172, 187, 202, 202, 204, 213, 218, 220, 224, 228, 235, 235, 236, 237, 268, 278, 280, 280, 284, 294, 295, 305, 341, 346, 436, 437, 441, 444, 447, 448, 450, 451, 453, 454, 457, 462], "ζ = 1/2": [61, 61, 63, 63, 102, 102, 112, 112, 135, 135, 136, 136, 149, 149, 159, 159, 168, 168, 181, 181, 200, 200, 211, 211, 219, 219, 230, 230, 234, 234, 236, 236, 274, 274, 276, 276, 292, 292, 298, 298, 344, 344, 439, 439, 440, 440, 448, 448, 452, 452, 452, 452, 459, 459]}}, "density_of_states": {"bin_width_cm-1": 25, "percent_of_modes": [0, 0, 1, 3, 8, 11, 8, 8, 9, 9, 5, 7, 4, 4, 0, 0, 0, 14, 8]}, "mean_frequency_cm-1": 255, "mean_frequency_by_element_cm-1": {"Mg": 208, "P": 278}, "debye_temperature_of_the_mean_frequency_K": 488, "widest_gap_cm-1": 80, "branch_groups": [{"branches": 42, "range_cm-1": [0, 347], "kinetic_energy_percent": {"P": 58, "Mg": 42}}, {"branches": 12, "range_cm-1": [427, 464], "kinetic_energy_percent": {"P": 98}}], "zero_point_energy_meV_per_atom": 47.3, "vibrational_free_energy_meV_per_atom": {"50 K": 47, "100 K": 45, "200 K": 33, "298 K": 12, "600 K": -92, "1000 K": -289}, "vibrational_entropy_J_per_K_mol_atoms": {"50 K": 1.3, "100 K": 6.1, "200 K": 16.5, "298 K": 24.6, "600 K": 40.7, "1000 K": 53.2}, "isochoric_heat_capacity_J_per_K_mol_atoms": {"50 K": 3.6, "100 K": 10.8, "200 K": 18.7, "298 K": 21.6, "600 K": 24.0, "1000 K": 24.6}, "isochoric_specific_heat_at_298_K_J_per_g_K": 0.753, "mean_on_site_force_constant_N_per_m": {"Mg": 70, "P": 173}, "rms_displacement_along_one_axis_at_298_K_Å": {"Mg": 0.106, "P": 0.09}, "rms_displacement_along_one_axis_at_0_K_Å": {"Mg": 0.062, "P": 0.051}, "rms_displacement_by_axis_at_298_K_Å": {"Mg": {"a": 0.114, "b": 0.1, "c": 0.106}, "P": {"a": 0.082, "b": 0.098, "c": 0.088}}}, "structure": {"cell": {"a": 7.445, "b": 8.331, "c": 10.891}, "sites": [["Mg", "4a", 0, 0, 0], ["Mg", "8f", 0, 0.1859, 0.357], ["P", "8f", 0, 0.2212, 0.6141], ["P", "16g", 0.2303, 0.0632, 0.6501]], "relaxed_in": "r²SCAN", "starting_structure": "a guess, made by putting other elements into another crystal's structure, and relaxing or resizing it with learned potentials"}, "ground_state": {"method": "r²SCAN", "program": "dft", "energy_above_hull_meV_per_atom": 66, "magnetic_order": "none"}, "notes_on_the_results": {"notes": ["The zone's boundary is listed only where a wave doubles the cell. The softest mode there has 72% of its kinetic energy on P and 28% on Mg, and moves the atoms mostly along b.", "The remaining notes are on the crystal's structure and ground state.", "Another structure of this formula, one built by analogy with a form of ZnP₂, in space group P4_32_12, lies 5 meV per atom below the crystal.", "At its size, the gap in r²SCAN is typically 20 to 40% too narrow, by our tests, and can be under half the real one."]}, "run_times": {"this_property": ["r²SCAN single point, 73 runs: from 13 s (18 atoms, 240 k-points) to 83 s (36 atoms, 120 k-points) on 16 vCPUs (AMD EPYC), summing to 59 min.", "r²SCAN DFPT permittivity and Born charges with their ground state (18 atoms, 72 k-points, 200-point k-mesh for the density and further k-points of its own for the field's response): 76 s on 16 vCPUs (AMD EPYC).", "phonopy, phonon spectrum and thermal properties from given force constants (18 atoms): 4 s on 4 vCPUs (AMD EPYC).", "phonopy, phonon density of states from given force constants (18 atoms): 2 s on 4 vCPUs (AMD EPYC).", "phonopy, phonon dispersion from given force constants (18 atoms): 2 s on 4 vCPUs (AMD EPYC).", "Together these used 16 vCPU-hours."]}}